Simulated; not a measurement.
{"formula": "Fr3OI", "space_group": "P6_3/mmc", "property": "effective masses", "method": {"name": "r²SCAN+rVV10 without spin–orbit coupling or phonons, as the bare bands' conductivity masses, averaged over each edge's carriers at 300 K", "program": "The DFT code and BoltzTraP2 26.3.1"}, "notes": ["A carrier's mass is the harmonic mean over directions.", "The distance to the next band is the least at one k-point, among the states within 0.1 eV of the edge.", "Spin–orbit coupling on its heavy atoms can change the masses markedly.", "The remaining notes are on the crystal's structure and ground state.", "Nearly all the compounds of Fr from which the hull is built are copies of like elements' compounds, so a missing competing phase is likelier than usual.", "The gap in r²SCAN+rVV10 is typically 20 to 30% too narrow, by our tests."], "caution": "Some of these results are doubtful; see the notes after them.", "structure": {"cell": {"a": 8.153, "c": 7.172}, "sites": [["Fr", "6h", 0.8413, 0.6826, 0.25], ["O", "2a", 0, 0, 0], ["I", "2c", "1/3", "2/3", 0.25]], "relaxed_in": "r²SCAN+rVV10", "starting_structure": "a guess, made by putting other elements into another crystal's structure, with its cell estimated from like compounds, by learned potentials and a fit to DFT's volumes"}, "values": {"electron_mass_mₑ": 0.27, "electron_density_of_states_mass_mₑ": 0.26, "effective_density_of_conduction_states_at_300_K_per_cm3": 3.4e+18, "conduction_bottom_at": "Γ", "distance_to_the_next_conduction_band_eV": 1.18, "hole_mass_mₑ": 9.6, "hole_masses_by_direction_mₑ": {"in the ab plane": 8.6, "along c": 12}, "hole_density_of_states_mass_mₑ": 22, "effective_density_of_valence_states_at_300_K_per_cm3": 2.6e+21, "valence_top_at": "M", "distance_to_the_next_valence_band_eV": 0.0}, "ground_state": {"method": "r²SCAN+rVV10", "program": "dft", "energy_above_hull_meV_per_atom": 0, "magnetic_order": "none"}, "notes_on_the_results": {"notes": ["The valence band comes within 0.02 eV of its top at Γ too.", "The remaining notes are on the crystal's structure and ground state.", "Rough estimates put some other structures of this formula higher. They rest partly on a stored DFT result in the DFT code's r²SCAN, shifted by a fit to the scale of the DFT code's r²SCAN+rVV10, and partly on a structure that a learned potential relaxed, and DFT didn't."], "on_the_method": {"known_error": "We have no test on bands as narrow as its holes', whose masses depend strongly on the functional, and whose real carriers often hop as small polarons, while in our tests the electrons' masses of 12 semiconductors were 8% off HSE06's."}}, "run_times": {"this_property": ["r²SCAN+rVV10 single point with band energies, 2 runs (10 atoms, 36 k-points): 40 s (bands at 13 k-points) and 66 s (bands at 20 k-points) on 4 vCPUs (Intel Xeon).", "r²SCAN+rVV10 single point with band energies, 4 runs (10 atoms, 36 k-points): from 16 s (bands at 48 k-points) to 26 s (bands at 320 k-points) on 16 vCPUs, summing to 93 s.", "BoltzTraP2, band interpolation and Boltzmann transport (10 atoms, 7 bands, 157 irreducible k-points): 8 s on 4 vCPUs (Intel Xeon).", "Together these used 32 vCPU-minutes."]}}